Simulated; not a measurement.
{"formula": "LiRaRhF6", "space_group": "P312", "property": "effective masses", "method": {"name": "r²SCAN without spin–orbit coupling or phonons, as the bare bands' conductivity masses, averaged over each edge's carriers at 300 K", "program": "The DFT code and BoltzTraP2 26.3.1"}, "notes": ["A carrier's mass is the harmonic mean over directions.", "The distance to the next band is the least at one k-point, among the states within 0.1 eV of the edge.", "Spin–orbit coupling on its heavy atoms can change the masses markedly.", "Coordinates of k are in the reciprocal axes of the conventional cell.", "The remaining notes are on the crystal's structure and ground state.", "Nearly all the compounds of Ra from which the hull is built are copies of like elements' compounds, so a missing competing phase is likelier than usual.", "In our tests on compounds of Rh, Ir, Pd, Pt or Au with oxygen or a halogen, the gap in r²SCAN was typically 30 to 50% narrower than HSE06's, which may itself be too wide.", "With spin–orbit coupling a gap in r²SCAN is usually too narrow, so it needn't be nearer the real one than the gap without."], "caution": "Some of these results are doubtful; see the notes after them.", "structure": {"cell": {"a": 5.327, "c": 5.818}, "sites": [["Li", "1a", 0, 0, 0], ["Ra", "1d", "1/3", "2/3", 0.5], ["Rh", "1e", "2/3", "1/3", 0], ["F", "6l", 0.344, 0.0425, 0.8076]], "relaxed_in": "r²SCAN", "starting_structure": "a guess, made by putting other elements into another crystal's structure, with its cell estimated from like compounds, by learned potentials and a fit to DFT's volumes"}, "values": {"electron_mass_mₑ": 11, "electron_masses_by_direction_mₑ": {"in the ab plane": 11, "along c": 12}, "electron_density_of_states_mass_mₑ": 18, "effective_density_of_conduction_states_at_300_K_per_cm3": 1.9e+21, "conduction_bottom_at": "near k = (0.34, 0.33, 0.09)", "distance_to_the_next_conduction_band_eV": 0.04, "hole_mass_mₑ": 21, "hole_masses_by_direction_mₑ": {"in the ab plane": 30, "along c": 13}, "hole_density_of_states_mass_mₑ": 20, "effective_density_of_valence_states_at_300_K_per_cm3": 2.3e+21, "valence_top_at": "near k = (0.34, 0.32, 0.35)", "distance_to_the_next_valence_band_eV": 0.0}, "ground_state": {"method": "r²SCAN", "program": "dft", "energy_above_hull_meV_per_atom": 0, "magnetic_order": "none"}, "notes_on_the_results": {"on_the_method": {"known_error": "We have no test on bands as narrow as its electrons' and holes', whose masses depend strongly on the functional, and whose real carriers often hop as small polarons."}}, "run_times": {"this_property": ["r²SCAN single point with band energies, 2 runs (9 atoms, 81 k-points): 17 s (bands at 55 k-points) and 19 s (bands at 2 k-points) on 4 vCPUs (Intel Xeon).", "r²SCAN single point with band energies, 3 runs (9 atoms, 81 k-points): from 13 s (bands at 213 k-points) to 32 s (bands at 320 k-points) on 16 vCPUs (Intel Xeon), summing to 67 s.", "BoltzTraP2, band interpolation and Boltzmann transport (9 atoms, 5 bands, 236 irreducible k-points): 4 s on 4 vCPUs (AMD EPYC).", "Together these used 21 vCPU-minutes."]}}